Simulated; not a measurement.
{"series": "Wet etching by F⁻, with 3 further water molecules: Si(NH₂)₃ bound to N", "what_changes": "the group that leaves", "about": "These values are gathered from the members' own records, and the series may have further members that aren't given here. A pair of members is compared in the methods that have both. The methods disagree on it if two put it in opposite orders, each by more than any stated margin, and it's otherwise too close to tell if one is within that margin. Signs are counted likewise. A percentage is null where the mean size is within the margin. Agreement between methods doesn't show that they're right.", "quantities": [{"quantity": "the free-energy barrier at 25 °C, in kJ/mol, as the largest rise from the separate reactants, their complex or an intermediate", "methods_and_checks": ["Each cluster is a free molecule, whose name gives the bond that breaks after a dash, or as atoms 1 and 2 of its SMILES, and one step's rate isn't a film's etch rate. The functionals' values are def2-TZVPD single points by PySCF 2.15.1, in SMD water unless another continuum is named, on B3LYP-D4's structures, which a learned potential proposed, and with B3LYP-D4's vibrations. Any CCSD(T) is Psi4 1.11's DLPNO, with MP2's correction to the basis limit and ωB97M-V's solvation. The separate reactants are the cluster alone, and the etchant with its waters, each at 1 mol/L but for water, which is pure. Every method's barrier is along the path whose top is the lowest found by ωB97M-V, though it may start from a minimum beside that path, and every method's highest free energy is on that same path, which needn't be the lowest by the other methods. These calculations missed their check against measurements. ωB97M-V's barriers are 13 kJ/mol (17%) off on average for molecules in water, and order 49 of 53 clearly different pairs rightly, but its differences are about as far off as the measured ones are large. Against films' etch rates it's 27 kJ/mol (30%) off for Si, Ge and their compounds, and 44 (54%) too low for metals' oxides. It orders only 24 of 35 clear pairs of films rightly, and wrongly makes nitride faster than silica in dilute HF, and Ge slower than Si in H₂O₂."], "members": [{"member": "Si(NH₂)₃–NH₂", "note": "Associative.", "ωB97M-V": 74.1, "PBE0-D3(BJ)": 75.1, "r²SCAN-D4": 67.3, "LC-ωPBE-D3(BJ)": 80.7, "CCSD(T)": 80.3, "ωB97M-V in C-PCM": 76.2}, {"member": "Si(NH₂)₃–NHSiH₃", "note": "Associative.", "ωB97M-V": 85.3, "PBE0-D3(BJ)": 85.6, "r²SCAN-D4": 77.5, "LC-ωPBE-D3(BJ)": 93.7, "CCSD(T)": 92.0, "ωB97M-V in C-PCM": 94.1}, {"member": "Si(NH₂)₃–N(SiH₃)₂", "note": "Associative.", "ωB97M-V": 85.8, "PBE0-D3(BJ)": 83.8, "r²SCAN-D4": 73.4, "LC-ωPBE-D3(BJ)": 98.9, "CCSD(T)": 88.2, "ωB97M-V in C-PCM": 86.9}, {"member": "Si(NH₂)₃–NHSi(NH₂)₃", "note": "Associative.", "ωB97M-V": 77.5, "PBE0-D3(BJ)": 71.7, "r²SCAN-D4": 62.5, "LC-ωPBE-D3(BJ)": 81.7, "ωB97M-V in C-PCM": 84.3}, {"member": "Si(NH₂)₃–NHSi(OH)₃", "note": "Associative.", "ωB97M-V": 50.0, "PBE0-D3(BJ)": 52.2, "r²SCAN-D4": 42.8, "LC-ωPBE-D3(BJ)": 57.5, "ωB97M-V in C-PCM": 54.0}, {"member": "Si(NH₂)₃–NHSiF₃", "note": "Associative.", "ωB97M-V": 79.1, "PBE0-D3(BJ)": 76.8, "r²SCAN-D4": 70.6, "LC-ωPBE-D3(BJ)": 91.5, "ωB97M-V in C-PCM": 79.1}, {"member": "Si(NH₂)₃–NHSi(CH₃)₃", "note": "Associative.", "ωB97M-V": 80.6, "PBE0-D3(BJ)": 79.9, "r²SCAN-D4": 71.0, "LC-ωPBE-D3(BJ)": 88.3, "ωB97M-V in C-PCM": 96.6}, {"member": "Si(NH₂)₃–NHCH₃", "note": "Associative.", "ωB97M-V": 73.7, "PBE0-D3(BJ)": 75.3, "r²SCAN-D4": 66.3, "LC-ωPBE-D3(BJ)": 80.3, "CCSD(T)": 80.0, "ωB97M-V in C-PCM": 75.4}, {"member": "Si(NH₂)₃–N(CH₃)₂", "note": "Associative.", "ωB97M-V": 70.9, "PBE0-D3(BJ)": 74.3, "r²SCAN-D4": 64.7, "LC-ωPBE-D3(BJ)": 77.1, "ωB97M-V in C-PCM": 76.8}, {"member": "Si(NH₂)₃–N(CH₃)SiH₃", "note": "Associative.", "ωB97M-V": 78.7, "PBE0-D3(BJ)": 73.7, "r²SCAN-D4": 65.0, "LC-ωPBE-D3(BJ)": 82.2, "ωB97M-V in C-PCM": 84.7}, {"member": "Si(NH₂)₃–NHBH₂", "note": "Associative.", "ωB97M-V": 114.9, "PBE0-D3(BJ)": 109.0, "r²SCAN-D4": 98.9, "LC-ωPBE-D3(BJ)": 119.1, "CCSD(T)": 119.8, "ωB97M-V in C-PCM": 120.9}], "agreement": {"margin": 4.0, "all methods": {"on_each_member's_sign": {"agree": 11, "disagree": 0}, "on_each_pair's_order": {"agree": 29, "disagree": 5, "too_close_to_tell": 21}}, "PBE0-D3(BJ) against ωB97M-V": {"on_each_member's_sign": {"agree": 11, "disagree": 0}, "on_each_pair's_order": {"agree": 35, "disagree": 0, "too_close_to_tell": 20}, "mean_difference": -1.2, "mean_absolute_difference_as_percent_of_the_mean_size": 3.5, "mean_absolute_difference_in_changes_between_members_as_percent_of_their_mean_size": 24.7}, "r²SCAN-D4 against ωB97M-V": {"on_each_member's_sign": {"agree": 11, "disagree": 0}, "on_each_pair's_order": {"agree": 35, "disagree": 0, "too_close_to_tell": 20}, "mean_difference": -10.1, "mean_absolute_difference_as_percent_of_the_mean_size": 12.7, "mean_absolute_difference_in_changes_between_members_as_percent_of_their_mean_size": 26.1}, "LC-ωPBE-D3(BJ) against ωB97M-V": {"on_each_member's_sign": {"agree": 11, "disagree": 0}, "on_each_pair's_order": {"agree": 40, "disagree": 0, "too_close_to_tell": 15}, "mean_difference": 7.31, "mean_absolute_difference_as_percent_of_the_mean_size": 9.2, "mean_absolute_difference_in_changes_between_members_as_percent_of_their_mean_size": 22.4}, "ωB97M-V in C-PCM against ωB97M-V": {"on_each_member's_sign": {"agree": 11, "disagree": 0}, "on_each_pair's_order": {"agree": 36, "disagree": 1, "too_close_to_tell": 18}, "mean_difference": 5.31, "mean_absolute_difference_as_percent_of_the_mean_size": 6.7, "mean_absolute_difference_in_changes_between_members_as_percent_of_their_mean_size": 31.3}, "CCSD(T) against ωB97M-V": {"on_each_member's_sign": {"agree": 5, "disagree": 0}, "on_each_pair's_order": {"agree": 8, "disagree": 0, "too_close_to_tell": 2}, "mean_difference": 5.3, "mean_absolute_difference_as_percent_of_the_mean_size": 6.1, "mean_absolute_difference_in_changes_between_members_as_percent_of_their_mean_size": 10.6}}}, {"quantity": "the path's highest free energy above the separate reactants at 25 °C, in kJ/mol", "methods_and_checks": ["Each cluster is a free molecule, whose name gives the bond that breaks after a dash, or as atoms 1 and 2 of its SMILES, and one step's rate isn't a film's etch rate. The functionals' values are def2-TZVPD single points by PySCF 2.15.1, in SMD water unless another continuum is named, on B3LYP-D4's structures, which a learned potential proposed, and with B3LYP-D4's vibrations. Any CCSD(T) is Psi4 1.11's DLPNO, with MP2's correction to the basis limit and ωB97M-V's solvation. The separate reactants are the cluster alone, and the etchant with its waters, each at 1 mol/L but for water, which is pure. Every method's barrier is along the path whose top is the lowest found by ωB97M-V, though it may start from a minimum beside that path, and every method's highest free energy is on that same path, which needn't be the lowest by the other methods. These calculations missed their check against measurements. ωB97M-V's barriers are 13 kJ/mol (17%) off on average for molecules in water, and order 49 of 53 clearly different pairs rightly, but its differences are about as far off as the measured ones are large. Against films' etch rates it's 27 kJ/mol (30%) off for Si, Ge and their compounds, and 44 (54%) too low for metals' oxides. It orders only 24 of 35 clear pairs of films rightly, and wrongly makes nitride faster than silica in dilute HF, and Ge slower than Si in H₂O₂."], "members": [{"member": "Si(NH₂)₃–NH₂", "ωB97M-V": 74.1, "PBE0-D3(BJ)": 75.1, "r²SCAN-D4": 67.3, "LC-ωPBE-D3(BJ)": 80.7, "CCSD(T)": 80.3, "ωB97M-V in C-PCM": 76.2}, {"member": "Si(NH₂)₃–NHSiH₃", "ωB97M-V": 85.3, "PBE0-D3(BJ)": 85.6, "r²SCAN-D4": 77.5, "LC-ωPBE-D3(BJ)": 93.7, "CCSD(T)": 92.0, "ωB97M-V in C-PCM": 94.1}, {"member": "Si(NH₂)₃–N(SiH₃)₂", "ωB97M-V": 85.8, "PBE0-D3(BJ)": 83.8, "r²SCAN-D4": 73.4, "LC-ωPBE-D3(BJ)": 98.9, "CCSD(T)": 88.2, "ωB97M-V in C-PCM": 86.9}, {"member": "Si(NH₂)₃–NHSi(NH₂)₃", "ωB97M-V": 77.5, "PBE0-D3(BJ)": 71.7, "r²SCAN-D4": 62.5, "LC-ωPBE-D3(BJ)": 81.7, "ωB97M-V in C-PCM": 84.3}, {"member": "Si(NH₂)₃–NHSi(OH)₃", "ωB97M-V": 50.0, "PBE0-D3(BJ)": 52.2, "r²SCAN-D4": 42.8, "LC-ωPBE-D3(BJ)": 57.5, "ωB97M-V in C-PCM": 54.0}, {"member": "Si(NH₂)₃–NHSiF₃", "ωB97M-V": 79.1, "PBE0-D3(BJ)": 76.8, "r²SCAN-D4": 70.6, "LC-ωPBE-D3(BJ)": 91.5, "ωB97M-V in C-PCM": 79.1}, {"member": "Si(NH₂)₃–NHSi(CH₃)₃", "ωB97M-V": 80.6, "PBE0-D3(BJ)": 79.9, "r²SCAN-D4": 71.0, "LC-ωPBE-D3(BJ)": 88.3, "ωB97M-V in C-PCM": 96.6}, {"member": "Si(NH₂)₃–NHCH₃", "ωB97M-V": 73.7, "PBE0-D3(BJ)": 75.3, "r²SCAN-D4": 66.3, "LC-ωPBE-D3(BJ)": 80.3, "CCSD(T)": 80.0, "ωB97M-V in C-PCM": 75.4}, {"member": "Si(NH₂)₃–N(CH₃)₂", "ωB97M-V": 70.9, "PBE0-D3(BJ)": 74.3, "r²SCAN-D4": 64.7, "LC-ωPBE-D3(BJ)": 77.1, "ωB97M-V in C-PCM": 76.8}, {"member": "Si(NH₂)₃–N(CH₃)SiH₃", "ωB97M-V": 78.7, "PBE0-D3(BJ)": 73.7, "r²SCAN-D4": 65.0, "LC-ωPBE-D3(BJ)": 82.2, "ωB97M-V in C-PCM": 84.7}, {"member": "Si(NH₂)₃–NHBH₂", "ωB97M-V": 114.9, "PBE0-D3(BJ)": 109.0, "r²SCAN-D4": 98.9, "LC-ωPBE-D3(BJ)": 119.1, "CCSD(T)": 119.8, "ωB97M-V in C-PCM": 120.9}], "agreement": {"margin": 4.0, "all methods": {"on_each_member's_sign": {"agree": 11, "disagree": 0}, "on_each_pair's_order": {"agree": 29, "disagree": 5, "too_close_to_tell": 21}}, "PBE0-D3(BJ) against ωB97M-V": {"on_each_member's_sign": {"agree": 11, "disagree": 0}, "on_each_pair's_order": {"agree": 35, "disagree": 0, "too_close_to_tell": 20}, "mean_difference": -1.2, "mean_absolute_difference_as_percent_of_the_mean_size": 3.5, "mean_absolute_difference_in_changes_between_members_as_percent_of_their_mean_size": 24.7}, "r²SCAN-D4 against ωB97M-V": {"on_each_member's_sign": {"agree": 11, "disagree": 0}, "on_each_pair's_order": {"agree": 35, "disagree": 0, "too_close_to_tell": 20}, "mean_difference": -10.1, "mean_absolute_difference_as_percent_of_the_mean_size": 12.7, "mean_absolute_difference_in_changes_between_members_as_percent_of_their_mean_size": 26.1}, "LC-ωPBE-D3(BJ) against ωB97M-V": {"on_each_member's_sign": {"agree": 11, "disagree": 0}, "on_each_pair's_order": {"agree": 40, "disagree": 0, "too_close_to_tell": 15}, "mean_difference": 7.31, "mean_absolute_difference_as_percent_of_the_mean_size": 9.2, "mean_absolute_difference_in_changes_between_members_as_percent_of_their_mean_size": 22.4}, "ωB97M-V in C-PCM against ωB97M-V": {"on_each_member's_sign": {"agree": 11, "disagree": 0}, "on_each_pair's_order": {"agree": 36, "disagree": 1, "too_close_to_tell": 18}, "mean_difference": 5.31, "mean_absolute_difference_as_percent_of_the_mean_size": 6.7, "mean_absolute_difference_in_changes_between_members_as_percent_of_their_mean_size": 31.3}, "CCSD(T) against ωB97M-V": {"on_each_member's_sign": {"agree": 5, "disagree": 0}, "on_each_pair's_order": {"agree": 8, "disagree": 0, "too_close_to_tell": 2}, "mean_difference": 5.3, "mean_absolute_difference_as_percent_of_the_mean_size": 6.1, "mean_absolute_difference_in_changes_between_members_as_percent_of_their_mean_size": 10.6}}}]}